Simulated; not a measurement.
{"series": "A film of wurtzite Al₀.₆₇Sc₀.₃₃N (0001), 8 cation planes thick, at the polar bulk's lattice, between two like electrodes, polarised upwards, with one added N atom in the layer of cation plane 6", "what_changes": "both electrodes", "about": "These values are gathered from the members' own records, and the series may have further members that aren't given here. A pair of members is compared in the methods that have both. The methods disagree on it if two put it in opposite orders, each by more than any stated margin, and it's otherwise too close to tell if one is within that margin. Signs are counted likewise. A percentage is null where the mean size is within the margin. Agreement between methods doesn't show that they're right.", "quantities": [{"quantity": "the energy to make the defect, in eV, against half of N₂", "methods_and_checks": ["Each is a shorted, periodic stack at 0 K, relaxed in r²SCAN+rVV10 in VASP from one domain, with interfaces that the learned potential PET-MAD proposed. The other methods are single points on that structure. The electrodes are strained onto the film, by amounts and in cells that can differ between members. An alloy is one ordered arrangement. A stack with an electrode of pure Fe, Co or Ni has collinear spin, and any other has no spin, even if it's magnetic. A defect can trade electrons with the electrodes, and a charged one is then a sheet of charge, which can cost more than a dilute one would. These energies have no measured values to be checked against. Faces of nearly the same energy can have very different barriers, and the search can miss a lower one. Between HfO₂, Hf₀.₅Zr₀.₅O₂ and ZrO₂ on one electrode, beyond the usual shift between those films, 30% of the barriers differed by over 0.25 eV (14% of their mean), and the worst by 2.5 eV, which can reverse the change on switching. So such a difference may come from the face that was found, and not from the film or electrode."], "members": [{"member": "Pt(111)", "note": "There is one in 55 Å², and the atom is 12.8 Å above the bottom cation plane. Its cell has 55 Å², with an electrode strained by up to 2%.", "r²SCAN+rVV10": 3.07, "PBEsol": 2.76, "LDA": 2.35, "RPBE": 3.48}, {"member": "Ti-ended TiN(111)", "note": "There is one in 55 Å², and the atom is 12.1 Å above the bottom cation plane. Its cell has 55 Å², with an electrode strained by up to 6%.", "r²SCAN+rVV10": 2.43, "PBEsol": 2.31, "LDA": 1.8, "RPBE": 3.27}], "agreement": {"margin": 0.05, "all methods": {"on_each_member's_sign": {"agree": 2, "disagree": 0}, "on_each_pair's_order": {"agree": 1, "disagree": 0}}, "PBEsol against r²SCAN+rVV10": {"on_each_member's_sign": {"agree": 2, "disagree": 0}, "on_each_pair's_order": {"agree": 1, "disagree": 0}, "mean_difference": -0.215, "mean_absolute_difference_as_percent_of_the_mean_size": 7.8, "mean_absolute_difference_in_changes_between_members_as_percent_of_their_mean_size": 29.7}, "LDA against r²SCAN+rVV10": {"on_each_member's_sign": {"agree": 2, "disagree": 0}, "on_each_pair's_order": {"agree": 1, "disagree": 0}, "mean_difference": -0.675, "mean_absolute_difference_as_percent_of_the_mean_size": 24.5, "mean_absolute_difference_in_changes_between_members_as_percent_of_their_mean_size": 14.1}, "RPBE against r²SCAN+rVV10": {"on_each_member's_sign": {"agree": 2, "disagree": 0}, "on_each_pair's_order": {"agree": 1, "disagree": 0}, "mean_difference": 0.625, "mean_absolute_difference_as_percent_of_the_mean_size": 22.7, "mean_absolute_difference_in_changes_between_members_as_percent_of_their_mean_size": 67.2}}}]}